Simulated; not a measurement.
{"film": "amorphous In–Ga–Zn oxide (In:Ga:Zn = 3:1:2)", "defect": "two H in an oxygen vacancy", "series": "Pairs of H in oxygen vacancies in amorphous In–Ga–Zn oxide (In:Ga:Zn = 3:1:2), from site to site", "method": "Plane-wave PAW DFT in our DFT code, at the one k-point (¼, ¼, ¼) and at the film's own fixed lattice. r²SCAN found the structures, with the middle of a smooth cutoff at 330 eV in the searches and then at 540 eV. HSE06, DD-PBE0 and HISS are single points at those structures, at 510 eV. DD-PBE0 has 1/ε∞ = 0.26 of exact exchange, by the film's calculated ε∞, and HISS is a double range-separated hybrid. An even number of electrons was relaxed without spin, and then tested for a lower magnetic state in r²SCAN, but in the hybrids only at saddles with a narrow gap. \"HSE06, relaxed\" is no single point, but has each structure converged again in HSE06. At each charge DFT relaxed starting structures about the site, and for a full shell that stayed there a learned potential proposed more. The lowest form at the site was taken, which needn't be the lowest in the cell. Where hops were searched, it then settled, step by step, into any lower minimum that it reaches with its electrons kept, either over less than 0.2 eV or, if that minimum is no hop away, by a way no higher than its lowest hop. Values are for the settled form unless they say otherwise. At charge 0 only forms with both H on metals were searched, and others may lie lower. At +2, which was searched less widely, the pair is H₂, or one H on metal with a hydroxyl near it. A hop moves an O or H by over 1.5 Å to another site, or changes what an H is bonded to. It keeps any trapped electrons at every minimum and saddle on its way, and in r²SCAN has a barrier back of at least 0.15 eV. Its barrier is r²SCAN's highest saddle over the start, with no zero-point energy or correction for images. Where it has several, those within 0.1 eV of that one were tested too, and some lower ones, as where its prefactor is large. Its rate adds the waiting time over any of them that lengthens the wait by a quarter or more in some method. An untested one may still be the slowest. A rate is along that one way, and counts no time in any minimum but the start. A hop's end may fall further. A single hop may be undone, so these aren't the activation energies of diffusion. Climbing-image nudged elastic bands (NEBs) ran towards the likeliest neighbouring minima. A saddle was sought at each hump, and any that converged was relaxed down both sides, until saddles, or NEBs with no hump, joined the two ends, or a few rounds had run. The lowest hops found are given, with each sort of end in turn. Rates are from harmonic transition-state theory with quantum modes and no thermal expansion, times Skodje and Truhlar's tunnelling factor for a parabolic barrier. A prefactor is one saddle's rate divided by exp(−barrier/kT), so it includes the zero-point energy, which the barrier leaves out. Every method's rate has r²SCAN's prefactor, in which any other mode within 15 cm⁻¹ of zero counts as 15. The modes are the whole cell's, at the lower cutoff. Structures and charges are r²SCAN's. In, Ga and Zn count as bonded to O within 2.65, 2.35 and 2.5 Å, and to H within 2.45, 2.2 and 2.25. A bond to O is broken or made if it passes that by 0.15 Å on both sides. Coordinates are in Å from the O, the vacant site, the H or the middle of two H.", "film's_making": "The film is modelled by 7 cubic, periodic and stoichiometric cells of 168 atoms, with no surface and no hydrogen of their own. A learned potential cooled each from a melt, at 10 K/ps from 1,900 to 700 K, at no pressure. 1 more of this film's cells was dropped for beginning to crystallise. r²SCAN relaxed the cells to zero pressure, though a cube keeps a shear stress of about 1 GPa, and aged them: it put a vacancy (neutral, and +2) or a proton at each O, or a hydride beside each metal atom, relaxed, undid that and relaxed again, and kept any form that was over 0.04 eV lower with no O–O or metal–metal bond. A wider search can still find lower ones. A sputtered or ALD film isn't made so, and its structure may differ.", "known_errors": "At 34 sites r²SCAN's search was repeated with twice the effort and another seed. Of their 50 lowest barriers, 37 stayed within 0.05 eV. The rest moved by a median of 24%, and three several-fold, mostly as the defect began in another form. At the full cutoff and with opposite finite differences, 12 hops' r²SCAN prefactors moved by 0.08 of a decade (root mean square; 20%), but the harmonic approximation itself wasn't tested. Converged again in cells eight times as large, in r²SCAN at the lower cutoff, 61 barriers moved by 0.10 eV (root mean square; 12% of their mean), and most where the defect rearranges the film widely. Nine more had saddles whose filled level lay over r²SCAN's conduction edge or within 0.3 eV of it, and at least four of those ionised. Even with their electrons kept at the defect, the nine fell by 25% on average (17% in HSE06 at those structures), and two by over 75%. At the same structures, 31 r²SCAN barriers differed in VASP by 0.05 eV (root mean square; 6%). Against the RPA at the same structures, 36 barriers of defects with H were on average 12% lower in r²SCAN, and 7 to 8% in HSE06 and DD-PBE0, while HISS's scattered by 12%. For 24 of bare vacancies, the root mean square difference was 5% in HSE06 and DD-PBE0, 10% in r²SCAN and 14% in HISS.", "lab_check": "We found no measured barrier or rate that is known to be this defect's, so these values are unchecked. Models of films' anneals and transistors' drift that were built on like calculations have missed their tests against measurements.", "cell": {"atoms": "In36 Ga12 Zn24 O96", "side_Å": 12.93, "film's_density_g/cm³": 6.19}, "site": "cell 4, site 73 (In2GaZn), an O that was chosen at random, apart from its cell's others, but its defect then led to a lower form of the cell, in which it needn't be a typical one", "charges": [{"charge": "0", "start": {"vacant_O_site_in_the_perfect_film": {"its_metals_(and_how_many_O_each_has)": "Ga at 1.99 Å (5 O), Zn at 2.05 Å (4 O), In at 2.11 Å (5 O), In at 2.15 Å (6 O)", "Bader_charge_e": -1.3, "electron's_potential_energy_over_the_mean_at_O_eV": -0.29}, "hydrogen_is": "two H on metals", "hydrogen": [{"nearest_O_Å": 2.755, "its_metals": "In at 1.86 Å (4 O), In at 2.02 Å (5 O)", "other_H_Å": 4.197, "Bader_charge_e": -0.48}, {"nearest_O_Å": 2.46, "its_metals": "Ga at 1.66 Å (4 O), Zn at 1.70 Å (4 O)", "other_H_Å": 4.197, "Bader_charge_e": -0.44}]}, "search": "91 relaxations at neighbouring places, 32 NEBs and 37 saddles", "ionising": "It can give electrons to the conduction band, as it becomes one H on metal and a hydroxyl. In r²SCAN the lowest such way found has its top 1.27 eV over the start. That is only an upper bound, and has no rate, since the band lies well over its true edge at this k-point.", "hops": [{"hop": "H moves among the metals", "saddles_on_the_way": 3, "at_the_highest": "a rearrangement on the way", "H_moves_Å": [0.08, 1.54], "film's_change": {"furthest_move": "O by 1.29 Å", "move_over_0.5_Å": "4 O, 1 In and 2 Zn", "bonds_broken": "5 In–O and 1 Zn–O", "bonds_made": "2 In–O and 2 Zn–O"}, "saddle": {"its_unstable_mode_moves_most": "H", "hydrogen": [{"nearest_O_Å": 2.742, "its_metals": "In at 1.85 Å (4 O), In at 2.05 Å (5 O)", "other_H_Å": 3.545, "Bader_charge_e": -0.47}, {"nearest_O_Å": 2.398, "its_metals": "Zn at 1.60 Å (3 O), Ga at 2.16 Å (4 O)", "other_H_Å": 3.545, "Bader_charge_e": -0.44}], "atoms_within_3.5_Å_of_the_moving_H_xyz": "H 0.00 0.00 0.00; Zn -1.06 0.80 -0.89; Ga 1.11 -1.01 -1.55; O 2.12 -1.12 0.11; Ga 1.05 -1.74 1.46; Zn -1.70 -0.09 1.95; O -0.45 -0.63 -2.49; O -0.09 -0.77 2.52; O -2.47 -1.36 0.15; O -0.71 2.66 -0.63; O -0.10 -3.04 0.63; O -2.75 1.28 1.17; Zn -2.34 -1.32 -1.95; O -2.60 0.74 -2.10", "imaginary_wavenumber_cm⁻¹": 147}, "end": {"hydrogen_is": "two H on metals", "hydrogen": [{"nearest_O_Å": 2.753, "its_metals": "In at 1.88 Å (4 O), In at 1.99 Å (5 O)", "other_H_Å": 2.673, "Bader_charge_e": -0.47}, {"nearest_O_Å": 2.487, "its_metals": "Zn at 1.64 Å (3 O), Zn at 1.79 Å (4 O)", "other_H_Å": 2.673, "Bader_charge_e": -0.45}]}, "end_over_the_start_eV": {"r²SCAN": 0.26, "HSE06": 0.02, "DD-PBE0": 0.0, "HISS": -0.32, "HSE06, relaxed": 0.03}, "barrier_eV": {"r²SCAN": 0.47, "HSE06": 0.44, "DD-PBE0": 0.44, "HISS": 0.43, "HSE06, relaxed": 0.45}, "barrier's_range_across_methods": {"eV": 0.04, "percent_of_their_mean": 9}, "zero-point_change_eV": 0.0, "other_saddles_that_slow_it": [{"over_r²SCAN's_highest_eV": {"r²SCAN": -0.09, "HSE06": -0.22, "DD-PBE0": -0.23, "HISS": -0.42}, "imaginary_wavenumber_cm⁻¹": 63, "zero-point_change_eV": 0.09, "prefactor_THz": {"100 °C": 0.019, "250 °C": 0.028, "400 °C": 0.034}}], "rates": {"100 °C": {"prefactor_THz": 4.4, "log10_of_the_rate_per_second": {"r²SCAN": 5.2, "HSE06": 6.6, "DD-PBE0": 6.6, "HISS": 6.8, "HSE06, relaxed": 6.5}, "range_in_decades": 1.7, "H's_rate_over_D's": 1.0}, "250 °C": {"prefactor_THz": 4.3, "log10_of_the_rate_per_second": {"r²SCAN": 6.8, "HSE06": 8.0, "DD-PBE0": 8.1, "HISS": 8.5, "HSE06, relaxed": 8.0}, "range_in_decades": 1.7, "H's_rate_over_D's": 1.0}, "400 °C": {"prefactor_THz": 4.3, "log10_of_the_rate_per_second": {"r²SCAN": 7.7, "HSE06": 8.7, "DD-PBE0": 8.8, "HISS": 9.4, "HSE06, relaxed": 8.7}, "range_in_decades": 1.7, "H's_rate_over_D's": 1.0}}, "notes": ["Its rates, and H's over D's (in r²SCAN), count the other saddle given too, while the barrier and the prefactor beside them are those of r²SCAN's highest alone. A height over it is from single points at both saddles, as the search left them, with spin tested only at a narrow gap. Relaxed HSE06 takes HSE06's."]}, {"hop": "from two H on metals to H₂", "saddles_on_the_way": 5, "H_moves_Å": [2.69, 1.41], "film's_change": {"furthest_move": "O by 1.51 Å", "move_over_0.5_Å": "3 O, 2 Zn and 1 In", "bonds_broken": "3 In–O and 2 Zn–O", "bonds_made": "1 In–O and 2 Zn–O"}, "saddle": {"its_unstable_mode_moves_most": "H", "hydrogen": [{"nearest_O_Å": 2.595, "its_metals": "In at 1.90 Å (3 O), In at 2.12 Å (5 O)", "other_H_Å": 1.261, "Bader_charge_e": -0.23}, {"nearest_O_Å": 2.446, "its_metals": "Zn at 1.71 Å (3 O), Zn at 2.07 Å (4 O)", "other_H_Å": 1.261, "Bader_charge_e": -0.35}], "atoms_within_3.5_Å_of_the_moving_H_xyz": "H 0.00 0.00 0.00; H -0.16 -0.85 -0.92; In 1.40 0.64 1.12; In -1.48 1.47 -0.42; Zn -1.59 -1.71 0.30; O 0.02 -2.41 0.95; Zn -0.75 -0.58 -2.51; O -0.67 1.29 -2.33; O 2.43 0.96 -0.84; O -2.69 -0.30 -0.46; O 2.45 -1.09 1.11; O 0.15 3.27 -0.53; In 1.23 2.12 -2.35; O -2.54 1.70 1.49; Ga 1.27 -3.20 -0.11", "imaginary_wavenumber_cm⁻¹": 1074}, "end": {"hydrogen_is": "H₂", "hydrogen": [{"nearest_O_Å": 2.319, "other_H_Å": 0.742, "Bader_charge_e": 0.02}, {"nearest_O_Å": 2.309, "other_H_Å": 0.742, "Bader_charge_e": -0.05}], "trapped_electrons": {"of_the_highest_filled_level": "In with 3 O has 21% (and gains 0.73 e), In with 4 O has 12% (and gains 0.40 e)", "closest_of_those_metals": "In–In at 2.94 Å, against 3.71 in the perfect film"}}, "end_over_the_start_eV": {"r²SCAN": -0.43, "HSE06": -0.64, "DD-PBE0": -0.65, "HISS": -0.86, "HSE06, relaxed": -0.62}, "barrier_eV": {"r²SCAN": 1.03, "HSE06": 0.96, "DD-PBE0": 0.97, "HISS": 0.9, "HSE06, relaxed": 0.96}, "barrier's_range_across_methods": {"eV": 0.13, "percent_of_their_mean": 14}, "zero-point_change_eV": 0.02, "rates": {"100 °C": {"prefactor_THz": 1.4, "log10_of_the_rate_per_second": {"r²SCAN": -1.8, "HSE06": -0.8, "DD-PBE0": -0.9, "HISS": 0.0, "HSE06, relaxed": -0.8}, "range_in_decades": 1.8, "H's_rate_over_D's": 3.3}, "250 °C": {"prefactor_THz": 0.89, "log10_of_the_rate_per_second": {"r²SCAN": 2.0, "HSE06": 2.7, "DD-PBE0": 2.6, "HISS": 3.3, "HSE06, relaxed": 2.7}, "range_in_decades": 1.3, "H's_rate_over_D's": 2.2}, "400 °C": {"prefactor_THz": 0.74, "log10_of_the_rate_per_second": {"r²SCAN": 4.2, "HSE06": 4.7, "DD-PBE0": 4.6, "HISS": 5.1, "HSE06, relaxed": 4.7}, "range_in_decades": 1.0, "H's_rate_over_D's": 1.8}}}, {"hop": "from two H on metals to one H on metal and a hydroxyl", "saddles_on_the_way": 5, "H_moves_Å": [2.3, 1.35], "film's_change": {"furthest_move": "O by 1.27 Å", "move_over_0.5_Å": "3 O, 1 In and 3 Zn", "bonds_broken": "3 In–O and 2 Zn–O", "bonds_made": "2 In–O and 2 Zn–O"}, "saddle": {"its_unstable_mode_moves_most": "H", "hydrogen": [{"nearest_O_Å": 1.432, "next_O_Å": 2.74, "between_those_O_Å": 3.0, "nearest_O's_metals": "Ga at 1.89 Å (4 O), In at 2.16 Å (5 O), In at 2.32 Å (6 O)", "its_metals": "In at 1.88 Å (3 O), Ga at 2.16 Å (4 O)", "other_H_Å": 3.324, "Bader_charge_e": 0.03}, {"nearest_O_Å": 2.402, "its_metals": "Zn at 1.62 Å (3 O), Zn at 1.89 Å (4 O)", "other_H_Å": 3.324, "Bader_charge_e": -0.46}], "atoms_within_3.5_Å_of_the_moving_H_xyz": "H 0.00 0.00 0.00; O -0.48 -0.10 1.35; In 1.55 0.35 -1.00; Ga -1.17 1.60 0.86; O 2.36 0.83 1.12; O 0.23 -2.60 -1.05; O -2.34 1.60 -0.52; Zn -1.30 -1.83 -1.83; O 0.06 2.88 0.72; In 1.46 -0.51 2.56; In -1.28 1.31 -2.42; O 2.65 -1.34 -0.97; In -2.02 -1.51 1.88; O -2.66 -1.92 -0.11; H 0.03 -1.30 -3.06", "imaginary_wavenumber_cm⁻¹": 1093}, "end": {"hydrogen_is": "one H on metal and a hydroxyl", "hydrogen": [{"nearest_O_Å": 0.976, "next_O_Å": 2.45, "between_those_O_Å": 3.41, "nearest_O's_metals": "Ga at 1.93 Å (4 O), In at 2.40 Å (6 O), In at 2.44 Å (6 O)", "other_H_Å": 3.831, "Bader_charge_e": 0.58}, {"nearest_O_Å": 2.442, "its_metals": "Zn at 1.63 Å (3 O), Zn at 1.85 Å (4 O)", "other_H_Å": 3.831, "Bader_charge_e": -0.47}], "trapped_electrons": {"of_the_highest_filled_level": "In with 3 O has 12% (and gains 0.82 e), Zn with 3 O has 8% (and gains 0.16 e), In with 5 O has 6% (and gains 0.34 e)", "closest_of_those_metals": "In–In at 3.01 Å, against 3.71 in the perfect film"}}, "end_over_the_start_eV": {"r²SCAN": 0.37, "HSE06": 0.16, "DD-PBE0": 0.16, "HISS": 0.12, "HSE06, relaxed": 0.17}, "barrier_eV": {"r²SCAN": 1.34, "HSE06": 1.25, "DD-PBE0": 1.26, "HISS": 1.27, "HSE06, relaxed": 1.27}, "barrier's_range_across_methods": {"eV": 0.1, "percent_of_their_mean": 8}, "zero-point_change_eV": 0.02, "rates": {"100 °C": {"prefactor_THz": 6.0, "log10_of_the_rate_per_second": {"r²SCAN": -5.4, "HSE06": -4.1, "DD-PBE0": -4.2, "HISS": -4.4, "HSE06, relaxed": -4.3}, "range_in_decades": 1.3, "H's_rate_over_D's": 2.8}, "250 °C": {"prefactor_THz": 4.1, "log10_of_the_rate_per_second": {"r²SCAN": -0.3, "HSE06": 0.6, "DD-PBE0": 0.5, "HISS": 0.4, "HSE06, relaxed": 0.4}, "range_in_decades": 0.9, "H's_rate_over_D's": 1.9}, "400 °C": {"prefactor_THz": 3.6, "log10_of_the_rate_per_second": {"r²SCAN": 2.5, "HSE06": 3.2, "DD-PBE0": 3.1, "HISS": 3.0, "HSE06, relaxed": 3.1}, "range_in_decades": 0.7, "H's_rate_over_D's": 1.7}}}]}], "note_on_the_runs": "A run of rough relaxations has up to four, with the time of all and the steps of the longest.", "run_times": ["rough r²SCAN relaxations of a search, in our DFT code, 16 runs (169 atoms): 307 to 861 s each on 8 vCPUs (AMD EPYC, Intel Xeon).", "rough r²SCAN bands, with their saddles and descents, in our DFT code, 32 runs (169 atoms): 198 to 2,419 s each on 8 vCPUs (AMD EPYC, Intel Xeon).", "rough r²SCAN relaxations of a search, in our DFT code, 8 runs (169 atoms): 457 to 3,766 s each on 4 vCPUs (AMD EPYC, Intel Xeon).", "r²SCAN saddle search and single point, in our DFT code, 4 runs (169 atoms): 251 to 1,148 s each on 8 vCPUs (AMD EPYC, Intel Xeon).", "single points in HSE06, DD-PBE0, HISS, with the search for lower states, in our DFT code, 2 runs (169 atoms): 42 to 44 s each on one H100.", "HSE06 saddle search and single point, in our DFT code (169 atoms): 33 s on one H100.", "r²SCAN relaxation and single point, in our DFT code, 3 runs (169 atoms): 210 to 256 s each on 8 vCPUs (AMD EPYC, Intel Xeon).", "HSE06 relaxation and single point, in our DFT code (169 atoms): 27 s on one H100.", "the whole cell's rough r²SCAN force constants, by finite differences, in our DFT code, 3 runs (169 atoms): 196 to 254 s each on one H100.", "single points in HSE06, DD-PBE0, HISS, with the search for lower states, in our DFT code, 4 runs (169 atoms): 43 to 124 s each on one H200.", "HSE06 saddle search and single point, in our DFT code, 2 runs (169 atoms): 27 to 89 s each on one H200.", "HSE06 relaxation and single point, in our DFT code, 2 runs (169 atoms): 31 to 34 s each on one H200.", "the whole cell's rough r²SCAN force constants, by finite differences, in our DFT code, 2 runs (169 atoms): 198 to 199 s each on one H200.", "single points in r²SCAN, HSE06, DD-PBE0, HISS, with the search for lower states, in our DFT code, 2 runs (169 atoms): 46 to 54 s each on one H100."]}